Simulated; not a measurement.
{"formula": "MnRhP2", "space_group": "Pmc2_1", "property": "altermagnetism and spin splitting", "method": {"name": "r²SCAN", "program": "dft", "known_error": "Its classing of a given order agreed with a second analysis for all 137 antiferromagnets in our tests, so it is as sure as the calculated order and structure."}, "notes": ["The remaining notes are on the crystal's structure and ground state.", "r²SCAN can give a metal moments that are too large, or that the real one lacks, and can choose the wrong order."], "values": {"is_altermagnet": false, "largest_spin_moment_within_a_sphere_μB": 2.52, "best_other_order_less_best_altermagnet_meV_per_magnetic_atom": -80}, "structure": {"cell": {"a": 3.372, "b": 5.919, "c": 5.367}, "sites": [["Mn", "2a", 0, 0.0405, 0], ["Rh", "2b", 0.5, 0.4409, 0.0017], ["P", "2a", 0, 0.3235, 0.3095], ["P", "2b", 0.5, 0.1646, 0.6992]], "relaxed_in": "r²SCAN", "starting_structure": "a guess, made by putting other elements into another crystal's structure, and relaxing or resizing it with learned potentials"}, "ground_state": {"method": "r²SCAN", "program": "dft", "energy_above_hull_meV_per_atom": 72, "magnetic_order": "antiferromagnetic"}, "notes_on_the_results": {"notes": ["In the calculated order, spins are parallel out to 5.37 Å, and opposed in all of the Mn–Mn pairs at 5.92 Å and in all at 6.07 Å. The real crystal's pattern can be another.", "It isn't an altermagnet, since a translation takes one spin's atoms to the other's, which makes the two spins' bands the same at every k-point. Of the orders that were searched, the best altermagnet lies 80 meV per Mn higher. That compares the best order of each sort on the structure and k-points of the search's rougher runs, and so leaves out what each gains by relaxing."]}}